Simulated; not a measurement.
{"property": "local vibrational modes of a defect", "host": "α-Al₂O₃", "formula": "Al2O3", "defect": "Ga on a site of Al paired with N on a site of O", "symbol": "Ga_Al–N_O", "charge": "+2", "space_group_of_the_host": "R-3c", "series": ["Local modes of N on a site of O paired with another defect, in α-Al₂O₃", "Local modes of Ga_Al–N_O in α-Al₂O₃, by charge", "Local modes of Ga_Al–N_O(+2) across hosts"], "method": "Every value is calculated by DFT, and not measured, in the plane-wave PAW program VASP 6.6.1, and is in the meta-GGA r²SCAN unless it's under another method's name. The cell has 80 sites, on the lattice of r²SCAN in our DFT code, with one mean-value k-point, a cutoff of 500 eV and the PAW files Al, Ga_d_GW, N_GW_new and O_GW_new. Its charge has a uniform background, and its forces no correction for that. Each run began with a rough one in PBEsol, from neutral atoms, whose mismatch in charge can set off a BRMIX warning there. The form and spin that it starts from were the lowest at this charge in HSE06, in a search of many sites, shapes and spins in our DFT code, on an earlier build, in which this charge is stable for some Fermi levels. That leaves out states whose carrier spreads into the host's bands. Such a search misses a lower form in about 4% of cases. r²SCAN relaxed that start, and moved the light atom (N#1) by ±0.02 Å along three axes. The other force constants began as the perfect supercell's in r²SCAN, with guessed springs for new bonds. Those that a local mode needs were then calculated, by further moves along it, until at least 95% of it lay along calculated moves. That analysis is by our own code. To compare methods, the screened hybrid HSE06 and the GGAs PBEsol and RPBE were each set to relax the defect in that cell, and to move one light atom there along its stiffest axis. All keep that one lattice. Each method's own would change its values. There is no dispersion term, spin–orbit coupling, temperature or zero-point expansion of the lattice.", "lab_check": "For modes of heavier atoms, r²SCAN passed a check against 45 measured lines in semiconductors, with none in an oxide. It found no mode for one. Its harmonic values of the rest were 2.0% off on average and 9% at worst, and its changes between defects in one host were 8% off, with the right sign in 269 of the 270 that were over 3%. HSE06 was about 2% off, and PBEsol and RPBE 3 to 4% too low. Over both H and heavier atoms, 45 isotope shifts were 4.6% off. Most of the measured lines were read in abstracts, reviews and tables, and no mode in a gap of the host's bands was among them.", "known_error": "In 95 defects in oxides, nitrides and other crystals with wide gaps, a cell of about twice this size changed local modes by 0.5% on average and 2.6% at most, but for one that relaxed otherwise. A 2×2×2 k-mesh changed those of about 120 defects by 0.2% on average and 3% at most. Harder PAW files at 950 eV changed 115 defects' modes by 0.5% on average and 7% at most. Moving every atom changed three defects' by at most 0.2%. A mode near a band's edge can count as local in one cell and not in another, and one can be missed if it's weakly localised, above all in a gap, or if it lies mostly on a displaced neighbour. Under 1,000 cm⁻¹ HSE06's values, which come from its forces, are now and then rough. ", "definitions": "A local mode here lies outside the perfect crystal's phonon bands (over 1% above their top, or in a gap and 2.5% clear of them), and has at least 30% of its kinetic energy on the light atoms and their neighbours. The defect's other atoms may have modes of their own, which are given apart, and only where they were calculated and lie over 2% above the bands. The point group is that of the atoms within about 3 Å of the defect, to 0.05 Å. Modes that it makes degenerate are given as one, at their mean, since the cell's shape and its k-points can split them, and can lower the point group too. Wavenumbers are harmonic unless they're called anharmonic, and are for each element's commonest isotope. Whether a mode shows in infrared absorption or Raman scattering isn't calculated. A light atom's force constants and own wavenumbers are with every other atom held, along its three principal axes, and aren't lines of a spectrum. Its quartiles are those of the wavenumbers among which its kinetic energy along that axis is shared once all atoms move. Inside the host's bands these are rough, since they rest mostly on the perfect crystal's force constants, and are no sharp lines. A small v is a vacancy.", "structure_in_r²SCAN": {"shape": "One N lies 0.64 Å from a 4-fold site of O, with 1 O at 1.48 Å and 3 Al at 1.95 to 2.10 Å. One Ga lies on a 6-fold site of Al, with 5 O at 1.84 to 2.10 Å. Those two atoms are 2.63 Å apart. Of the host's other atoms, these have drawn apart: O–Al from 1.97 to 2.84 Å.", "point_group": "C1", "atoms_Å": {"N#1": "0.000 0.000 0.000", "O#2": "-0.920 0.079 1.155", "Al#3": "-0.547 -1.303 -1.343", "Al#4": "-0.340 1.825 0.867", "Al#5": "2.033 0.222 0.482", "Ga#6": "-0.543 1.672 -1.961"}, "largest_force_left_eV/Å": 0.005}, "electrons_in_r²SCAN": {"net_spin_μB": 1, "moments_in_the_atoms'_spheres_μB": {"N#1": 0.56}, "least_gap_within_one_spin_at_the_k_point_eV": 1.79, "energies_of_other_net_spins_above_it_unrelaxed_eV": {"3 μB": 4.62}}, "top_of_the_host's_phonon_bands_in_r²SCAN": "877 cm⁻¹, from the force constants of a perfect cell of 190 sites. Those lack the long-range field of the longest longitudinal optical waves, which may lie higher, or in a gap. Without that field a gap among the optical bands can also close, and a mode in it then isn't listed.", "local_modes": "In r²SCAN none was found about N#1, whose motion is shared among the host's own modes, or only weakly localised.", "light_atoms_in_r²SCAN": [{"atom": "N#1", "neighbours_Å": {"O#2": 1.478, "Al#3": 1.949, "Al#4": 2.049, "Al#5": 2.102}, "principal_axes": [{"axis": "0.06 0.53 0.84", "force_constant_eV/Å²": 25.2, "own_wavenumber_cm⁻¹": 700, "quartiles_cm⁻¹": [560, 730, 850]}, {"axis": "0.87 0.39 -0.31", "force_constant_eV/Å²": 17.7, "own_wavenumber_cm⁻¹": 586, "quartiles_cm⁻¹": [350, 620, 730]}, {"axis": "-0.49 0.75 -0.44", "force_constant_eV/Å²": 9.52, "own_wavenumber_cm⁻¹": 430, "quartiles_cm⁻¹": [360, 400, 490]}]}], "own_wavenumber_of_N#1_along_its_stiffest_axis": {"by_method_cm⁻¹": {"r²SCAN": 700, "HSE06": 732, "PBEsol": 697, "RPBE": 689}, "methods'_range_as_%_of_their_mean": 6.1}, "bonds_by_method_Å": {"N#1–O#2": {"r²SCAN": 1.478, "HSE06": 1.434, "PBEsol": 1.471, "RPBE": 1.498}}, "host_crystal": {"primitive_cell_Å": ["-4.7596 0.0000 0.0000", "2.3798 -4.1219 0.0000", "-2.3798 1.3740 4.3321"], "supercell_matrices": {"80 sites": [[-2, -2, 0], [-2, 0, 0], [0, 0, -2]]}}, "run_times": ["r²SCAN relaxation, force constants and local modes, in VASP, in the small cell (80 atoms): 1,273 s on 16 vCPUs (AMD EPYC).", "HSE06 relaxation and displacements, in VASP, in the small cell (80 atoms): 1,347 s on 32 vCPUs (AMD EPYC).", "PBEsol relaxation and displacements, in VASP, in the small cell (80 atoms): 302 s on 16 vCPUs (AMD EPYC).", "RPBE relaxation and displacements, in VASP, in the small cell (80 atoms): 310 s on 16 vCPUs (Intel Xeon).", "r²SCAN single point at another spin, in VASP, in the small cell (80 atoms): 158 s on 16 vCPUs (Intel Xeon)."]}